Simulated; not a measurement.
{"series": "Reactions of MoO2I2 in the gas: [3+2] addition at Mo–O", "what_changes": "the other molecule", "about": "These values are gathered from the members' own records, and the series may have further members that aren't given here. A pair of members is compared in the methods that have both. The methods disagree on it if two put it in opposite orders, each by more than any stated margin, and it's otherwise too close to tell if one is within that margin. Signs are counted likewise. A percentage is null where the mean size is within the margin. Agreement between methods doesn't show that they're right.", "quantities": [{"quantity": "the reaction's enthalpy at 298 K, in kJ/mol", "methods_and_checks": ["Single points in def2-TZVPD in PySCF, on ωB97X-D3(BJ) structures (or in a few cases ωB97X-V's) that the learned potential OrbMol-v2 proposed, with harmonic thermal terms. Each is one reaction of free molecules in the gas, which was listed by rule, and the pair may react faster in another way. Against measurements on small molecules, ωB97M-V missed three of our five marks. Its reaction enthalpies are off by 7 kJ/mol on average (8%) in 27 cases with no transition metal, which passed, and by 20 (24%) in 14 with one, which missed. Its 16 rates of abstraction are off threefold on average, which passed. Its 12 other rates are off twentyfold, and their changes between like cases by 106%, which missed. The worst are its only two of transition metals: Ti(NMe2)4 with NH3 is ten million times too slow, for no known reason, and Fe(CO)4 with H2, which changes spin, 20,000 times too fast. Its 20 activation energies are off by 7 kJ/mol (42%), which missed. In that order CCSD(T), which lacks that Ti case, is off by 6%, 16%, elevenfold, eightfold and 21%. Four more cases have no calculated rate. Nearly all the rates are of silanes and germanes, and none is of Mo, W, Ru, Rh or Ir, nor of an exchange between centres, a silylation, an addition to an oxo or a transfer of O."], "members": [{"member": "MoO2I2 + CH3OH → Mo(OHCH2O)(OH)I2 (Mo(OHCH2O)(OH)I2 as a triplet)", "ωB97M-V": -12.0, "PW6B95-D3(BJ)": 14.6, "PBE0-D3(BJ)": 7.8, "r²SCAN-D4": 51.0}, {"member": "MoO2I2 + CH4 → Mo(CH3O)(OH)I2 (Mo(CH3O)(OH)I2 as a triplet)", "note": "Its own record has doubts.", "ωB97M-V": 75.3, "PW6B95-D3(BJ)": 96.2, "PBE0-D3(BJ)": 89.3, "r²SCAN-D4": 139.0}, {"member": "MoO2I2 + H2 → Mo(OH)2I2 (Mo(OH)2I2 as a triplet)", "note": "Its own record has doubts.", "ωB97M-V": -23.0, "PW6B95-D3(BJ)": 2.0, "PBE0-D3(BJ)": -8.0, "r²SCAN-D4": 43.6}, {"member": "MoO2I2 + HCHO → Mo(HCOO)(OH)I2 (Mo(HCOO)(OH)I2 as a triplet)", "note": "Its own record has doubts.", "ωB97M-V": -74.3, "PW6B95-D3(BJ)": -54.9, "PBE0-D3(BJ)": -61.4, "r²SCAN-D4": -24.4}, {"member": "MoO2I2 + NH3 → Mo(NH2O)(OH)I2 (Mo(NH2O)(OH)I2 as a triplet)", "note": "Its own record has doubts.", "ωB97M-V": 153.7, "PW6B95-D3(BJ)": 175.9, "PBE0-D3(BJ)": 166.0, "r²SCAN-D4": 212.7}, {"member": "MoO2I2 + Si2H6 → Mo(SiH3O)2I2 (Mo(SiH3O)2I2 as a triplet)", "ωB97M-V": -211.0, "PW6B95-D3(BJ)": -186.0, "PBE0-D3(BJ)": -171.8, "r²SCAN-D4": -134.4}, {"member": "MoO2I2 + SiH4 → Mo(SiH3O)(OH)I2 (Mo(SiH3O)(OH)I2 as a triplet)", "note": "Its own record has doubts.", "ωB97M-V": -107.9, "PW6B95-D3(BJ)": -86.5, "PBE0-D3(BJ)": -87.5, "r²SCAN-D4": -42.4}], "agreement": {"margin": 4.0, "all methods": {"on_each_member's_sign": {"agree": 5, "disagree": 2}, "on_each_pair's_order": {"agree": 21, "disagree": 0}}, "PW6B95-D3(BJ) against ωB97M-V": {"on_each_member's_sign": {"agree": 5, "disagree": 1, "too_close_to_tell": 1}, "on_each_pair's_order": {"agree": 21, "disagree": 0}, "mean_difference": 22.9, "mean_absolute_difference_as_percent_of_the_mean_size": 24.4, "mean_absolute_difference_in_changes_between_members_as_percent_of_their_mean_size": 2.2}, "PBE0-D3(BJ) against ωB97M-V": {"on_each_member's_sign": {"agree": 6, "disagree": 1}, "on_each_pair's_order": {"agree": 21, "disagree": 0}, "mean_difference": 19.1, "mean_absolute_difference_as_percent_of_the_mean_size": 20.3, "mean_absolute_difference_in_changes_between_members_as_percent_of_their_mean_size": 6.7}, "r²SCAN-D4 against ωB97M-V": {"on_each_member's_sign": {"agree": 5, "disagree": 2}, "on_each_pair's_order": {"agree": 21, "disagree": 0}, "mean_difference": 63.5, "mean_absolute_difference_as_percent_of_the_mean_size": 67.6, "mean_absolute_difference_in_changes_between_members_as_percent_of_their_mean_size": 6.4}}}]}